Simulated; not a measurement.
{"series": "Adsorption of the methylaluminium chlorides on α-cristobalite SiO₂(101) with 4.9 Cl per nm², beyond DFT", "what_changes": "the number of Cl", "about": "These values are gathered from the members' own records, and the series may have further members that aren't given here. A pair of members is compared in the methods that have both. The methods disagree on it if two put it in opposite orders, each by more than any stated margin, and it's otherwise too close to tell if one is within that margin. Signs are counted likewise. A percentage is null where the mean size is within the margin. Agreement between methods doesn't show that they're right.", "quantities": [{"quantity": "adsorption energy, in eV", "methods_and_checks": ["Plane-wave PAW DFT, with one adsorbate in a periodic slab's cell. A learned potential proposed the poses, r²SCAN+rVV10 relaxed the best, and the other functionals took its lowest structure, which they relaxed again on metals and left as it was elsewhere, so another form may be lower in them. Each value is for the lowest structure found in which the adsorbate stays whole, counted from the clean slab and the free adsorbate, and is negative for binding. A member that reacted in every start, or in effect in its lowest structure, is missing. Reactions weren't searched for and no barrier was calculated, so a member with no remark on a lower product may be only metastable too. Members can also differ in their cell, as each one's coverage shows, and unlike surfaces in their slab's thickness and in how fully they're ended. The methods beyond DFT are single points on r²SCAN+rVV10's structures. The RPA takes the whole slab and PBEsol's orbitals, and rSE adds renormalised single excitations. A CCSD(T)-corrected value is RPA+rSE's on the slab, or failing that r²SCAN+rVV10's, plus CCSD(T)'s difference from it on a capped cluster."], "members": [{"member": "AlMe3", "note": "0.6 per nm²; Al partly bonded to the surface's Cl at 2.81 Å; counted from the monomer, though its vapour can be largely dimers; the search also met a lower product of a reaction, at -1.48 eV in r²SCAN+rVV10; in r²SCAN+rVV10 its class is unchecked against measurements; in CCSD(T) its class is unchecked against measurements", "CCSD(T)-corrected": -0.38, "RPA+rSE": -0.4, "RPA": -0.27, "r²SCAN+rVV10": -0.41, "rev-vdW-DF2": -0.34, "RPBE-D3": -0.31, "HSE06-D3": -0.47, "ωB97M-V": -0.46}, {"member": "AlMe2Cl", "note": "0.6 per nm²; Al bonded to the surface's Cl at 2.63 Å; counted from the monomer, though its vapour can be largely dimers; the search also met a lower product of a reaction, at -1.35 eV in r²SCAN+rVV10; in r²SCAN+rVV10 its class is unchecked against measurements; in CCSD(T) its class is unchecked against measurements", "CCSD(T)-corrected": -0.46, "RPA+rSE": -0.47, "RPA": -0.34, "r²SCAN+rVV10": -0.49, "rev-vdW-DF2": -0.4, "RPBE-D3": -0.34, "HSE06-D3": -0.56, "ωB97M-V": -0.54}, {"member": "AlCl3", "note": "0.6 per nm²; Al bonded to the surface's Cl at 2.47 Å; counted from the monomer, though its vapour can be largely dimers; in r²SCAN+rVV10 its class is unchecked against measurements; in CCSD(T) its class is unchecked against measurements", "CCSD(T)-corrected": -0.58, "RPA+rSE": -0.59, "RPA": -0.45, "r²SCAN+rVV10": -0.61, "rev-vdW-DF2": -0.5, "RPBE-D3": -0.44, "HSE06-D3": -0.69, "ωB97M-V": -0.64}], "agreement": {"margin": 0.05, "all methods": {"on_each_member's_sign": {"agree": 3, "disagree": 0}, "on_each_pair's_order": {"agree": 2, "disagree": 0, "too_close_to_tell": 1}}, "RPA+rSE against CCSD(T)-corrected": {"on_each_member's_sign": {"agree": 3, "disagree": 0}, "on_each_pair's_order": {"agree": 3, "disagree": 0}, "mean_difference": -0.0133, "mean_absolute_difference_as_percent_of_the_mean_size": 2.8, "mean_absolute_difference_in_changes_between_members_as_percent_of_their_mean_size": 5.0}, "RPA against CCSD(T)-corrected": {"on_each_member's_sign": {"agree": 3, "disagree": 0}, "on_each_pair's_order": {"agree": 3, "disagree": 0}, "mean_difference": 0.12, "mean_absolute_difference_as_percent_of_the_mean_size": 25.4, "mean_absolute_difference_in_changes_between_members_as_percent_of_their_mean_size": 10.0}, "r²SCAN+rVV10 against CCSD(T)-corrected": {"on_each_member's_sign": {"agree": 3, "disagree": 0}, "on_each_pair's_order": {"agree": 3, "disagree": 0}, "mean_difference": -0.03, "mean_absolute_difference_as_percent_of_the_mean_size": 6.3, "mean_absolute_difference_in_changes_between_members_as_percent_of_their_mean_size": 0.0}, "rev-vdW-DF2 against CCSD(T)-corrected": {"on_each_member's_sign": {"agree": 3, "disagree": 0}, "on_each_pair's_order": {"agree": 3, "disagree": 0}, "mean_difference": 0.06, "mean_absolute_difference_as_percent_of_the_mean_size": 12.7, "mean_absolute_difference_in_changes_between_members_as_percent_of_their_mean_size": 20.0}, "RPBE-D3 against CCSD(T)-corrected": {"on_each_member's_sign": {"agree": 3, "disagree": 0}, "on_each_pair's_order": {"agree": 2, "disagree": 0, "too_close_to_tell": 1}, "mean_difference": 0.11, "mean_absolute_difference_as_percent_of_the_mean_size": 23.2, "mean_absolute_difference_in_changes_between_members_as_percent_of_their_mean_size": 35.0}, "HSE06-D3 against CCSD(T)-corrected": {"on_each_member's_sign": {"agree": 3, "disagree": 0}, "on_each_pair's_order": {"agree": 3, "disagree": 0}, "mean_difference": -0.1, "mean_absolute_difference_as_percent_of_the_mean_size": 21.1, "mean_absolute_difference_in_changes_between_members_as_percent_of_their_mean_size": 10.0}, "ωB97M-V against CCSD(T)-corrected": {"on_each_member's_sign": {"agree": 3, "disagree": 0}, "on_each_pair's_order": {"agree": 3, "disagree": 0}, "mean_difference": -0.0733, "mean_absolute_difference_as_percent_of_the_mean_size": 15.5, "mean_absolute_difference_in_changes_between_members_as_percent_of_their_mean_size": 10.0}}}]}